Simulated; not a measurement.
{"series": "Pairs of N on a site of As with a defect on a site of Ga in zinc-blende GaAs, at the charge 0", "what_changes": "the partner", "about": "These values are gathered from the members' own records, and the series may have further members that aren't given here. A pair of members is compared in the methods that have both. The methods disagree on it if two put it in opposite orders, each by more than any stated margin, and it's otherwise too close to tell if one is within that margin. Signs are counted likewise. A percentage is null where the mean size is within the margin. Agreement between methods doesn't show that they're right.", "quantities": [{"quantity": "the relaxation volume, in Å³", "methods_and_checks": ["Plane-wave PAW DFT, from supercells' stresses, with each method on its own lattice. Against measurements, and as a share of their mean size, HSE06 missed the volumes of 12 dopants in Si, Ge, GaAs and diamond by 20% on average, the pressure shifts of 16 levels in Si, Ge, GaAs and InP by 19%, and the traceless dipoles of 6 defects in Si and diamond by 26%, with every clear sign right. Most of those levels' shifts are largely the band's own. No other host was checked, and so no oxide or nitride."], "members": [{"member": "As on a site of Ga", "HSE06": -18.2, "DD-r²SCAN": -17.1, "r²SCAN": -17.1}, {"member": "Cu on a site of Ga", "HSE06": -33.7, "DD-r²SCAN": -33.4, "r²SCAN": -34.0}, {"member": "Sn on a site of Ga", "HSE06": -14.6, "DD-r²SCAN": -13.4, "r²SCAN": -13.2}], "agreement": {"margin": 0.7, "all methods": {"on_each_member's_sign": {"agree": 3, "disagree": 0}, "on_each_pair's_order": {"agree": 3, "disagree": 0}}, "DD-r²SCAN against HSE06": {"on_each_member's_sign": {"agree": 3, "disagree": 0}, "on_each_pair's_order": {"agree": 3, "disagree": 0}, "mean_difference": 0.867, "mean_absolute_difference_as_percent_of_the_mean_size": 3.9, "mean_absolute_difference_in_changes_between_members_as_percent_of_their_mean_size": 4.7}, "r²SCAN against HSE06": {"on_each_member's_sign": {"agree": 3, "disagree": 0}, "on_each_pair's_order": {"agree": 3, "disagree": 0}, "mean_difference": 0.733, "mean_absolute_difference_as_percent_of_the_mean_size": 4.2, "mean_absolute_difference_in_changes_between_members_as_percent_of_their_mean_size": 8.9}}}]}